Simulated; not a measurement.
{"series": "Adsorption of the compounds MMe3 on GaN(10-10), with one NH₂ on each top Ga and one H on each top N", "what_changes": "the central atom M", "about": "These values are gathered from the members' own records, and the series may have further members that aren't given here. A pair of members is compared in the methods that have both. The methods disagree on it if two put it in opposite orders, each by more than any stated margin, and it's otherwise too close to tell if one is within that margin. Signs are counted likewise. A percentage is null where the mean size is within the margin. Agreement between methods doesn't show that they're right.", "quantities": [{"quantity": "adsorption energy, in eV", "methods_and_checks": ["Plane-wave PAW DFT, with one adsorbate in a periodic slab's cell. A learned potential proposed the poses, r²SCAN+rVV10 relaxed the best, and the other functionals took its lowest structure, which they relaxed again on metals and left as it was elsewhere, so another form may be lower in them. Each value is for the lowest structure found in which the adsorbate stays whole, counted from the clean slab and the free adsorbate, and is negative for binding. A member that reacted in every start, or in effect in its lowest structure, is missing. Reactions weren't searched for and no barrier was calculated, so a member with no remark on a lower product may be only metastable too. Members can also differ in their cell, as each one's coverage shows, and unlike surfaces in their slab's thickness and in how fully they're ended."], "members": [{"member": "AlMe3", "note": "1.0 per nm²; Al bonded to the surface's N at 2.02 Å; counted from the monomer, though its vapour can be largely dimers; its class is unchecked against measurements", "r²SCAN+rVV10": -1.58, "rev-vdW-DF2": -1.32, "RPBE-D3": -1.39, "HSE06-D3": -1.63, "ωB97M-V": -1.57}, {"member": "GaMe3", "note": "1.0 per nm²; Ga bonded to the surface's N at 2.12 Å; its class is unchecked against measurements", "r²SCAN+rVV10": -1.18, "rev-vdW-DF2": -0.92, "RPBE-D3": -0.99, "HSE06-D3": -1.21, "ωB97M-V": -1.16}, {"member": "InMe3", "note": "1.0 per nm²; In bonded to the surface's N at 2.35 Å; its class is unchecked against measurements", "r²SCAN+rVV10": -1.15, "rev-vdW-DF2": -0.88, "RPBE-D3": -0.94, "HSE06-D3": -1.19, "ωB97M-V": -1.14}], "agreement": {"margin": 0.05, "all methods": {"on_each_member's_sign": {"agree": 3, "disagree": 0}, "on_each_pair's_order": {"agree": 2, "disagree": 0, "too_close_to_tell": 1}}, "rev-vdW-DF2 against r²SCAN+rVV10": {"on_each_member's_sign": {"agree": 3, "disagree": 0}, "on_each_pair's_order": {"agree": 2, "disagree": 0, "too_close_to_tell": 1}, "mean_difference": 0.263, "mean_absolute_difference_as_percent_of_the_mean_size": 20.2, "mean_absolute_difference_in_changes_between_members_as_percent_of_their_mean_size": 2.3}, "RPBE-D3 against r²SCAN+rVV10": {"on_each_member's_sign": {"agree": 3, "disagree": 0}, "on_each_pair's_order": {"agree": 2, "disagree": 0, "too_close_to_tell": 1}, "mean_difference": 0.197, "mean_absolute_difference_as_percent_of_the_mean_size": 15.1, "mean_absolute_difference_in_changes_between_members_as_percent_of_their_mean_size": 4.7}, "HSE06-D3 against r²SCAN+rVV10": {"on_each_member's_sign": {"agree": 3, "disagree": 0}, "on_each_pair's_order": {"agree": 2, "disagree": 0, "too_close_to_tell": 1}, "mean_difference": -0.04, "mean_absolute_difference_as_percent_of_the_mean_size": 3.1, "mean_absolute_difference_in_changes_between_members_as_percent_of_their_mean_size": 4.7}, "ωB97M-V against r²SCAN+rVV10": {"on_each_member's_sign": {"agree": 3, "disagree": 0}, "on_each_pair's_order": {"agree": 2, "disagree": 0, "too_close_to_tell": 1}, "mean_difference": 0.0133, "mean_absolute_difference_as_percent_of_the_mean_size": 1.0, "mean_absolute_difference_in_changes_between_members_as_percent_of_their_mean_size": 2.3}}}]}